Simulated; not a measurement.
{"title": "A radical breaks one of a surface atom's bonds (the etchant: Br; the surface: Si(111), with one Cl on each top Si atom; the site: 1; the bond: to *Si (a back bond); the atom's end groups: Cl₂; the atom's bonds to the solid: 2; the atom that the radical attacks: the reacting one; the earlier steps: 1 × Cl₂)", "sort": "a radical breaks one of a surface atom's bonds", "series": [{"series": "A radical breaks one of a surface atom's bonds (the surface: Si(111), with one Cl on each top Si atom; the site: 1; the bond: to *Si (a back bond); the atom's end groups: Cl₂; the atom's bonds to the solid: 2; the atom that the radical attacks: the reacting one; the earlier steps: 1 × Cl₂)", "what_changes": "the etchant", "here": "Br"}, {"series": "A radical breaks one of a surface atom's bonds (the etchant: Br; the atom's end groups: Cl₂; the atom's bonds to the solid: 2; the atom that the radical attacks: the reacting one; the earlier steps: 1 × Cl₂; the kind of bond: one to the solid)", "what_changes": "the surface and its site", "here": "Si(111), with one Cl on each top Si atom; site 1; (*Si)₂SiCl₂; bond to *Si (a back bond)"}, {"series": "A radical breaks one of a surface atom's bonds (the etchant: Br; the surface: Si(111), with one Cl on each top Si atom; the site: 1; the atom's end groups at first: Cl; the atom that the radical attacks: the reacting one; the kind of bond: one to the solid; the earlier steps' gas: Cl₂)", "what_changes": "the number of earlier steps on that atom", "here": "1, (*Si)₂SiCl₂, bond to *Si (a back bond)"}], "method": "The structures were to be converged with r²SCAN+rVV10 on a slab, in VASP 6.6.1, after any search for them with a learned potential.", "no_result": "The step wasn't searched, since the product of the earlier step (*Si)₃SiCl + Cl₂(g) → (*Si)₂SiCl₂ + *SiCl rearranged as it relaxed. ", "run_times": ["search for the lowest product with the learned potential PET-MAD and D3(BJ), 2 runs (74 atoms): 162 to 206 s each on 16 vCPUs (AMD EPYC).", "r²SCAN+rVV10 relaxation in VASP, with the learned potential PET-MAD choosing the steps (72 atoms): 556 s on 16 vCPUs (AMD EPYC).", "r²SCAN+rVV10 single point in VASP, after a rough start in RPBE, 5 runs (72 to 74 atoms): 278 to 555 s each on 32 vCPUs (AMD EPYC, Intel Xeon).", "r²SCAN+rVV10 relaxation of a molecule in VASP, with the learned potential PET-MAD choosing the steps (2 atoms): 92 s on 8 vCPUs (AMD EPYC).", "r²SCAN+rVV10 single point of a molecule in VASP, after a rough start in RPBE (2 atoms): 130 s on 8 vCPUs (AMD EPYC).", "r²SCAN+rVV10 relaxation in VASP, with the learned potential PET-MAD choosing the steps, 4 runs (74 atoms): 327 to 717 s each on 32 vCPUs (AMD EPYC, Intel Xeon)."]}